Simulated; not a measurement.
{"formula": "Bi7Sb5", "space_group": "Cm", "property": "orbital make-up of the electronic states", "method": {"name": "r²SCAN+rVV10, with Löwdin's projections of the states", "program": "our DFT code", "known_error": "In our tests on 61 crystals, our DFT code and VASP agreed within 0.05 eV on a centre and 1 point on a share nine times in ten, but another choice of orbitals often changes a share by 10 to 60% of itself, and typically moves a centre by 0.1 eV, or by 0.3 for an early metal's d and 0.7 for a metal's p."}, "notes": ["Our DFT code projects the states on free atoms' orbitals, made orthogonal by Löwdin's method, and our own script averages over energy, so counts and shares are approximate.", "A shell's centre is the mean energy of the middle 80% of its filled states, over all its element's atoms, and its marks are the means around their 10% and 90% points. Its count includes its share of the bonds, so a formally empty shell has one too.", "Energies are from the Fermi level, and states are counted down to −17 eV. A shell may have gaps between its marks, so its centre is a mean and needn't be a level. Weight in a distant band can pull a mark far out, and the centre too.", "Densities of states are of both spins, and are converged to about 5%, except beside narrow peaks and in dips. Those at the Fermi level are averaged over about 0.1 eV, so beside a steep edge they take in its tail.", "The rest of the states lies in shells that aren't named, such as most elements' outer s, or in no orbital, as between the atoms.", "These states are calculated without spin–orbit coupling, which would split Bi 6p and Sb 5p."], "caution": "The crystal's structure or ground state is in some doubt; see the notes after the results.", "values": {"filled_shells": {"Bi 6s": {"electrons_per_atom": 1.9, "centre_eV": -11.04, "lower_mark_eV": -12.7, "upper_mark_eV": -5.9}, "Bi 6p": {"electrons_per_atom": 3.0, "centre_eV": -3.03, "lower_mark_eV": -7.7, "upper_mark_eV": -1.1}, "Sb 5s": {"electrons_per_atom": 1.8, "centre_eV": -9.14, "lower_mark_eV": -12.1, "upper_mark_eV": -4.9}, "Sb 5p": {"electrons_per_atom": 3.3, "centre_eV": -2.74, "lower_mark_eV": -7.1, "upper_mark_eV": -0.9}}, "states_at_the_fermi_level_per_eV_per_atom": 0.016, "mean_states_per_eV_per_atom_in_ranges_from_the_fermi_level": {"−1.5 to 0 eV": 0.45, "−0.3 to 0 eV": 0.11, "0 to 0.3 eV": 0.036, "0 to 1.5 eV": 0.49}, "shares_at_the_fermi_level_percent": {"Sb 5p": 52, "Bi 6p": 31, "Bi 6s": 11, "Sb 5s": 3, "the rest": 2}, "states_at_the_fermi_level_per_eV_per_atom_of_its_element": {"Bi 6s": 0.003, "Bi 6p": 0.009, "Sb 5s": 0.001, "Sb 5p": 0.02}}, "structure": {"cell": {"a": 7.696, "b": 13.342, "c": 8.261, "beta": 108.13}, "sites": [["Bi", "2a", 0, 0, 0], ["Bi", "2a", 0.2364, 0, 0.7014], ["Bi", "2a", 0.5069, 0, 0.4967], ["Bi", "4b", 0.0039, 0.3323, 0.001], ["Bi", "4b", 0.4983, 0.3305, 0.4959], ["Sb", "2a", 0.7348, 0, 0.1992], ["Sb", "4b", 0.2354, 0.3332, 0.6967], ["Sb", "4b", 0.2364, 0.1655, 0.199]], "relaxed_in": "r²SCAN+rVV10", "starting_structure": "a guess, made by putting other elements into another crystal's structure, and relaxing or resizing it with learned potentials"}, "ground_state": {"method": "r²SCAN+rVV10", "program": "our DFT code", "energy_above_hull_meV_per_atom": 7, "magnetic_order": "none"}, "notes_on_the_results": {"notes": ["Within 1.5 eV of the Fermi level the density of states, per eV and atom and averaged over about 0.1 eV, is highest (0.77) at the lower end of that range. Within 1.5 eV of the Fermi level it is lowest (0.014) at +0.05 eV.", "The remaining notes are on the crystal's structure and ground state.", "The ground state's bands, in r²SCAN+rVV10, touch or overlap only slightly, and that functional can close a real gap."]}, "run_times": {"this_property": ["Our DFT code, r²SCAN+rVV10 single point with density of states (12 atoms, 100 k-points, 900-point k-mesh for the density of states): 2.2 min on 16 vCPUs (AMD EPYC)."]}}